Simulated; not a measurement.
{"series": "Adsorption of the hydrides of Si, P, S and Cl on amorphous HfO₂ with 6.7 F per nm²", "what_changes": "the element", "about": "These values are gathered from the members' own records, and the series may have further members that aren't given here. A pair of members is compared in the methods that have both. The methods disagree on it if two put it in opposite orders, each by more than any stated margin, and it's otherwise too close to tell if one is within that margin. Signs are counted likewise. A percentage is null where the mean size is within the margin. Agreement between methods doesn't show that they're right.", "quantities": [{"quantity": "adsorption energy, in eV", "methods_and_checks": ["Plane-wave PAW DFT, with one adsorbate in a periodic slab's cell. A learned potential proposed the poses, r²SCAN+rVV10 relaxed the best, and the other functionals took its lowest structure, which they relaxed again on metals and left as it was elsewhere, so another form may be lower in them. Each value is for the lowest structure found in which the adsorbate stays whole, counted from the clean slab and the free adsorbate, and is negative for binding. A member that reacted in every start, or in effect in its lowest structure, is missing. Reactions weren't searched for and no barrier was calculated, so a member with no remark on a lower product may be only metastable too. Members can also differ in their cell, as each one's coverage shows, and unlike surfaces in their slab's thickness and in how fully they're ended."], "members": [{"member": "SiH4", "note": "0.8 per nm²; H partly bonded to the surface's Hf at 2.50 Å, reaching below the outermost atoms; counted from a metastable form of the clean slab; its class is unchecked against measurements", "r²SCAN+rVV10": -0.48, "rev-vdW-DF2": -0.39, "RPBE-D3": -0.44, "HSE06-D3": -0.57, "ωB97M-V": -0.53}, {"member": "PH3", "note": "0.8 per nm²; P bonded to the surface's Hf at 2.83 Å, with 1 Hf–F bond of the slab opened; counted from a metastable form of the clean slab; its class is unchecked against measurements", "r²SCAN+rVV10": -0.87, "rev-vdW-DF2": -0.75, "RPBE-D3": -0.73, "HSE06-D3": -0.94, "ωB97M-V": -0.8}, {"member": "H2S", "note": "0.8 per nm²; S bonded to the surface's Hf at 2.80 Å; counted from a metastable form of the clean slab; its class is unchecked against measurements", "r²SCAN+rVV10": -0.89, "rev-vdW-DF2": -0.77, "RPBE-D3": -0.73, "HSE06-D3": -0.9, "ωB97M-V": -0.82}, {"member": "HCl", "note": "0.8 per nm²; Cl bonded to the surface's Hf at 2.69 Å, hydrogen-bonded, with 1 Hf–F bond of the slab opened; counted from a metastable form of the clean slab; the search also met a lower product of a reaction, at -1.43 eV in r²SCAN+rVV10; its class is unchecked against measurements", "r²SCAN+rVV10": -0.71, "rev-vdW-DF2": -0.58, "RPBE-D3": -0.5, "HSE06-D3": -0.7, "ωB97M-V": -0.56}], "agreement": {"margin": 0.05, "all methods": {"on_each_member's_sign": {"agree": 4, "disagree": 0}, "on_each_pair's_order": {"agree": 4, "disagree": 0, "too_close_to_tell": 2}}, "rev-vdW-DF2 against r²SCAN+rVV10": {"on_each_member's_sign": {"agree": 4, "disagree": 0}, "on_each_pair's_order": {"agree": 5, "disagree": 0, "too_close_to_tell": 1}, "mean_difference": 0.115, "mean_absolute_difference_as_percent_of_the_mean_size": 15.6, "mean_absolute_difference_in_changes_between_members_as_percent_of_their_mean_size": 8.6}, "RPBE-D3 against r²SCAN+rVV10": {"on_each_member's_sign": {"agree": 4, "disagree": 0}, "on_each_pair's_order": {"agree": 5, "disagree": 0, "too_close_to_tell": 1}, "mean_difference": 0.138, "mean_absolute_difference_as_percent_of_the_mean_size": 18.6, "mean_absolute_difference_in_changes_between_members_as_percent_of_their_mean_size": 38.1}, "HSE06-D3 against r²SCAN+rVV10": {"on_each_member's_sign": {"agree": 4, "disagree": 0}, "on_each_pair's_order": {"agree": 5, "disagree": 0, "too_close_to_tell": 1}, "mean_difference": -0.04, "mean_absolute_difference_as_percent_of_the_mean_size": 6.1, "mean_absolute_difference_in_changes_between_members_as_percent_of_their_mean_size": 25.9}, "ωB97M-V against r²SCAN+rVV10": {"on_each_member's_sign": {"agree": 4, "disagree": 0}, "on_each_pair's_order": {"agree": 4, "disagree": 0, "too_close_to_tell": 2}, "mean_difference": 0.06, "mean_absolute_difference_as_percent_of_the_mean_size": 11.5, "mean_absolute_difference_in_changes_between_members_as_percent_of_their_mean_size": 43.2}}}]}